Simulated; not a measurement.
{"material": "Pmc2₁ AlGaN₂(010) [wurtzite (10-10)] on P2/c ScTaO₄(010)", "family": "junctions of semiconductors and insulators", "design": {"substrate": "ScTaO4", "film": "AlGaN2", "fit": 1}, "method": "One abrupt interface between two stoichiometric slabs in vacuum, at 0 K, with the film strained to the substrate. Indices are on the axes of each space group's standard setting. Each crystal was relaxed beforehand in r²SCAN+rVV10 in VASP. The learned potential PET-MAD ranked its faces and endings, and with D3 chose the arrangement, and but for magnetic metals and some other magnets set the film's thinning and inner displacements and each slab's far face, which DFT holds as they are. r²SCAN+rVV10 in our DFT code (PAW, 480 eV, dipole correction) relaxed up to 6 Å on each side of the interface, and the same atoms of each slab alone, for up to three pairs of endings. The values are those of the pair with the highest work of separation less the cost of its two cuts, which is the potential's less what the bare slabs gain in DFT. Band edges are those of the unstrained bulk crystals in HSE06, plus any spin–orbit shift from r²SCAN in VASP, lined up by the atoms' potentials in each slab's middle, and followed to the interface along any field there.", "check_against_measurements": {"summary": "The valence offsets were compared with published measurements on 103 pairs, whatever face was measured, and the conduction offsets on 40, many of them derived from measured gaps. They were 0.91 and 0.93 eV off (root mean square). Half of the valence offsets were within 0.38 eV, but 19 missed by over 1 eV, and the worst by 3.9 eV. Sorted afterwards, those with a face that is said to be made neutral by a partly filled plane, or with a warning of a field, did no better than predicting no change, and those with a gap of over 6 eV were about 1.2 eV off. The work and the dipole are unchecked. About a fifth of the library was added after this comparison: most of its magnets, ordered alloys and semimetals, every crystal of over 24 atoms, and those with Pr, Nd or a noble gas.", "properties": {"valence offset": {"bar": "missed, with a mean error in a change of 0.92 eV, against a bar of 0.35 and 1.76 for predicting no change", "least_change_taken_as_resolved": "0.95 eV"}, "conduction offset": {"bar": "missed, with a mean error in a change of 0.70 eV, against a bar of 0.35 and 1.42 for predicting no change", "least_change_taken_as_resolved": "0.95 eV"}}}, "warnings": ["Under this face, AlGaN₂'s ordered cell has planes with unlike shares of Ga and Al, where a random alloy's are alike. So its bare levels and the values belong to this ordering and ending, and needn't be the alloy's.", "AlGaN₂ is a small ordered cell, which stands for a crystal whose mixed atoms are usually disordered. Its gap and band edges may differ from a random one's by a few tenths of an eV.", "Nothing tests how far the two crystals would react in time, or whether this interface could be grown. Other faces, endings or oxygen contents can give very different values."], "substrate": {"formula": "ScTaO4", "space_group": "P2/c", "lattice_lengths_A": [4.803, 5.675, 5.108], "face": "(010)", "cells_in_the_ending": 1, "outer_planes_before_relaxing": "O₂, Sc at 0.4 Å, Ta at 1.2 Å, O₂ at 1.6 Å", "on_the_relaxed_bare_face": "each element's outermost atom lies at a depth of 0.0 Å for O, 0.6 Å for Sc and 1.1 Å for Ta", "hse06_gap_eV": 5.79, "r2scan_rvv10_gap_without_spin_orbit_coupling_eV": 4.66, "spin_orbit_coupling_included": true, "bare_ionisation_energy_eV": 8.11, "bare_electron_affinity_eV": 2.32}, "film": {"formula": "AlGaN2", "space_group": "Pmc2_1", "lattice_lengths_A": [3.141, 5.435, 5.088], "face": "(010)", "cells_in_the_ending": 1, "outer_planes_before_relaxing": "GaN, AlN at 0.9 Å, AlN at 2.7 Å", "on_the_relaxed_bare_face": "each element's outermost atom lies at a depth of 0.0 Å for N, 0.2 Å for Ga and 0.7 Å for Al", "note": "The lattice lengths are the unstrained crystal's, and the bare levels the strained film's.", "hse06_gap_eV": 4.39, "r2scan_rvv10_gap_without_spin_orbit_coupling_eV": 3.55, "spin_orbit_coupling_included": true, "bare_ionisation_energy_eV": 6.84, "bare_electron_affinity_eV": 2.45}, "fit": "3 cells of AlGaN₂(010) on 2 of ScTaO₄(010), with [001] along [001], in 49.1 Å² and 192 atoms; the film is strained by +2.7% and −0.3% in the plane and −0.7% along its normal", "values": {"valence_offset_eV": 1.73, "conduction_offset_eV": 0.32, "work_of_separation_J_per_m2": 1.86, "shortest_distance_across_A": 1.98, "interface_dipole_eV": 0.46, "alignment": "staggered (type II), with the lower conduction edge in ScTaO₄ and the higher valence edge in AlGaN₂"}, "standard_errors": {}, "definitions": {"valence_offset_eV": "The film's valence edge less the substrate's.", "conduction_offset_eV": "The film's conduction edge less the substrate's.", "work_of_separation_J_per_m2": "The energy to part the interface into two relaxed slabs, with the film still strained.", "shortest_distance_across_A": "The shortest distance between an atom of the substrate and one of the film.", "interface_dipole_eV": "How far joining raises the film's levels against the substrate's, from where a common vacuum level puts them."}, "search": ["the learned potential PET-MAD, with D3's dispersion, relaxed 32 placings, and has a work of separation of 1.82 J/m² for this one", "ScTaO₄ ends, before relaxing and in one cell of its face, in O₂, Sc at 0.4 Å, Ta at 1.2 Å, O₂ at 1.6 Å", "AlGaN₂ ends, before relaxing and in one cell of its face, in GaN, AlN at 0.9 Å, AlN at 2.7 Å", "AlGaN₂'s indices are on its ordered cell's axes, and its (010) is the (10-10) face of its parent wurtzite"], "other_endings": [], "bonding": "shortest distance across 1.98 Å (Ga–O, the film's atom first); contacts within 1.17 times their covalent radii and 0.7 Å of both atoms' shortest: Ga–O 6.1 per nm² at 1.98–2.00 Å, N–Sc 6.1 per nm² at 2.16–2.65 Å, Al–Sc 2.0 per nm² at 2.91 Å", "structure": {"cell_A": [[0.13, 5.107, 0.0], [-9.607, 0.0, 0.0], [0.0, 0.0, 56.0]], "symbols": "O O Sc Ta O O O O Ta Sc O O O O Sc Ta O O O O Ta Sc O O O O Sc Ta O O O O Ta Sc O O O O Sc Ta O O O O Ta Sc O O O O Sc Ta O O O O Ta Sc O O O O Sc Ta O O O O Ta Sc O O O O Sc Ta O O O O Ta Sc O O O O Sc Ta O O O O Ta Sc O O Ga N Al N N Al N Ga Ga N Al N N Al N Ga Ga N Al N N Al N Ga Ga N Al N N Al N Ga Ga N Al N N Al N Ga Ga N Al N N Al N Ga Ga N Al N N Al N Ga Ga N Al N N Al N Ga Ga N Al N N Al N Ga Ga N Al N N Al N Ga Ga N Al N N Al N Ga Ga N Al N N Al N Ga", "substrate_atoms": 96, "positions_from_the_learned_potential_A": [[-3.51, 2.29, 6.62], [-1.24, 0.28, 6.62], [0.09, 3.84, 7.23], [-2.38, 1.28, 7.71], [-3.36, 4.84, 8.24], [-1.26, 2.83, 8.24], [-1.33, 0.29, 9.39], [-3.41, 2.27, 9.39], [-2.3, 3.83, 9.85], [-9.57, 1.28, 10.61], [-1.06, 3.02, 11.01], [-3.55, 4.64, 11.01], [-3.62, 2.07, 12.28], [-1.12, 0.48, 12.28], [0.1, 3.83, 12.64], [-2.37, 1.28, 13.46], [-3.33, 4.78, 13.87], [-1.28, 2.88, 13.87], [-1.35, 0.33, 15.07], [-3.39, 2.23, 15.07], [-2.3, 3.83, 15.48], [0.03, 1.28, 16.3], [-1.06, 3.04, 16.66], [-3.55, 4.62, 16.66], [-3.62, 2.07, 17.96], [-1.12, 0.48, 17.96], [0.1, 3.83, 18.31], [-2.37, 1.28, 19.14], [-3.33, 4.78, 19.55], [-1.28, 2.88, 19.55], [-1.35, 0.33, 20.74], [-3.39, 2.23, 20.74], [-2.3, 3.83, 21.15], [0.03, 1.28, 21.98], [-1.06, 3.04, 22.33], [-3.55, 4.62, 22.33], [-3.63, 2.06, 23.63], [-1.12, 0.47, 23.63], [0.09, 3.84, 23.97], [-2.4, 1.24, 24.81], [-3.34, 4.74, 25.18], [-1.29, 2.85, 25.16], [-1.36, 0.32, 26.43], [-3.44, 2.16, 26.43], [-2.31, 3.76, 26.75], [-9.57, 1.31, 27.58], [-1.12, 2.95, 27.88], [-3.49, 4.55, 28.01], [-8.31, 2.29, 6.62], [-6.05, 0.28, 6.62], [-4.71, 3.84, 7.23], [-7.18, 1.28, 7.71], [-8.17, 4.84, 8.24], [-6.06, 2.83, 8.24], [-6.14, 0.29, 9.39], [-8.22, 2.27, 9.39], [-7.11, 3.83, 9.85], [-4.77, 1.28, 10.61], [-5.86, 3.02, 11.01], [-8.35, 4.64, 11.01], [-8.42, 2.07, 12.28], [-5.93, 0.48, 12.28], [-4.71, 3.83, 12.64], [-7.17, 1.28, 13.46], [-8.13, 4.78, 13.87], [-6.08, 2.88, 13.87], [-6.15, 0.33, 15.07], [-8.2, 2.23, 15.07], [-7.11, 3.83, 15.48], [-4.77, 1.28, 16.3], [-5.86, 3.04, 16.66], [-8.35, 4.62, 16.66], [-8.42, 2.07, 17.96], [-5.93, 0.48, 17.96], [-4.71, 3.83, 18.31], [-7.17, 1.28, 19.14], [-8.13, 4.78, 19.55], [-6.08, 2.88, 19.55], [-6.15, 0.33, 20.74], [-8.2, 2.23, 20.74], [-7.11, 3.83, 21.15], [-4.77, 1.28, 21.98], [-5.86, 3.04, 22.33], [-8.35, 4.62, 22.33], [-8.4, 2.09, 23.65], [-5.91, 0.49, 23.66], [-4.7, 3.82, 23.95], [-7.15, 1.31, 24.82], [-8.12, 4.83, 25.21], [-6.08, 2.93, 25.23], [-6.14, 0.43, 26.51], [-8.15, 2.22, 26.46], [-7.09, 3.88, 26.79], [-4.76, 1.3, 27.84], [-5.88, 3.27, 28.09], [-8.44, 4.51, 27.94], [-9.22, 1.97, 49.19], [-9.16, 3.77, 49.38], [-1.15, 4.34, 48.66], [-1.22, 1.13, 48.56], [-1.16, 3.7, 46.81], [-1.21, 1.81, 46.74], [-9.23, 1.21, 45.94], [-9.16, 4.34, 45.91], [-9.22, 1.8, 44.08], [-9.16, 3.77, 44.04], [-1.15, 4.35, 43.19], [-1.23, 1.14, 43.16], [-1.16, 3.7, 41.42], [-1.21, 1.8, 41.39], [-9.23, 1.22, 40.54], [-9.16, 4.36, 40.51], [-9.22, 1.8, 38.68], [-9.16, 3.77, 38.64], [-1.15, 4.35, 37.8], [-1.23, 1.14, 37.76], [-1.16, 3.7, 36.03], [-1.21, 1.8, 36.0], [-9.23, 1.22, 35.15], [-9.16, 4.36, 35.11], [-9.22, 1.8, 33.26], [-9.16, 3.78, 33.24], [-1.14, 4.39, 32.4], [-1.22, 1.18, 32.34], [-1.16, 3.76, 30.59], [-1.26, 1.86, 30.52], [-9.25, 1.25, 29.72], [-9.11, 4.42, 29.81], [-2.82, 1.97, 49.19], [-2.76, 3.77, 49.38], [-4.35, 4.34, 48.66], [-4.42, 1.13, 48.56], [-4.36, 3.7, 46.81], [-4.42, 1.81, 46.74], [-2.82, 1.21, 45.94], [-2.75, 4.34, 45.91], [-2.82, 1.8, 44.08], [-2.76, 3.77, 44.04], [-4.35, 4.35, 43.19], [-4.43, 1.14, 43.16], [-4.36, 3.7, 41.42], [-4.42, 1.8, 41.39], [-2.82, 1.22, 40.54], [-2.75, 4.36, 40.51], [-2.82, 1.8, 38.68], [-2.76, 3.77, 38.64], [-4.35, 4.35, 37.8], [-4.43, 1.14, 37.76], [-4.36, 3.7, 36.03], [-4.42, 1.8, 36.0], [-2.82, 1.22, 35.15], [-2.75, 4.36, 35.11], [-2.8, 1.81, 33.29], [-2.74, 3.78, 33.26], [-4.36, 4.35, 32.47], [-4.44, 1.14, 32.46], [-4.35, 3.67, 30.72], [-4.4, 1.78, 30.71], [-2.9, 1.29, 29.8], [-2.81, 4.5, 29.87], [-6.02, 1.97, 49.19], [-5.96, 3.77, 49.38], [-7.56, 4.34, 48.66], [-7.62, 1.13, 48.56], [-7.56, 3.7, 46.81], [-7.62, 1.81, 46.74], [-6.02, 1.21, 45.94], [-5.96, 4.34, 45.91], [-6.02, 1.8, 44.08], [-5.96, 3.77, 44.04], [-7.55, 4.35, 43.19], [-7.63, 1.14, 43.16], [-7.56, 3.7, 41.42], [-7.62, 1.8, 41.39], [-6.02, 1.22, 40.54], [-5.96, 4.36, 40.51], [-6.02, 1.8, 38.68], [-5.96, 3.77, 38.64], [-7.55, 4.35, 37.8], [-7.63, 1.14, 37.76], [-7.56, 3.7, 36.03], [-7.62, 1.8, 36.0], [-6.02, 1.22, 35.15], [-5.96, 4.36, 35.11], [-6.05, 1.79, 33.3], [-5.97, 3.76, 33.27], [-7.55, 4.34, 32.41], [-7.62, 1.13, 32.33], [-7.55, 3.64, 30.64], [-7.58, 1.74, 30.5], [-5.93, 1.09, 29.72], [-5.92, 4.28, 29.83]], "relaxed_positions_A": [[-3.51, 2.29, 6.62], [-1.24, 0.28, 6.62], [0.09, 3.84, 7.23], [-2.38, 1.28, 7.71], [-3.36, 4.84, 8.24], [-1.26, 2.83, 8.24], [-1.33, 0.29, 9.39], [-3.41, 2.27, 9.39], [-2.3, 3.83, 9.85], [-9.57, 1.28, 10.61], [-1.06, 3.02, 11.01], [-3.55, 4.64, 11.01], [-3.62, 2.07, 12.28], [-1.12, 0.48, 12.28], [0.1, 3.83, 12.64], [-2.37, 1.28, 13.46], [-3.33, 4.78, 13.87], [-1.28, 2.88, 13.87], [-1.35, 0.33, 15.07], [-3.39, 2.23, 15.07], [-2.3, 3.83, 15.48], [0.03, 1.28, 16.3], [-1.06, 3.04, 16.66], [-3.55, 4.62, 16.66], [-3.62, 2.07, 17.96], [-1.12, 0.48, 17.96], [0.1, 3.83, 18.31], [-2.37, 1.28, 19.14], [-3.33, 4.78, 19.55], [-1.28, 2.88, 19.55], [-1.35, 0.33, 20.74], [-3.39, 2.23, 20.74], [-2.3, 3.83, 21.15], [0.03, 1.28, 21.98], [-1.06, 3.04, 22.33], [-3.55, 4.62, 22.33], [-3.62, 2.06, 23.63], [-1.12, 0.48, 23.63], [0.1, 3.84, 23.98], [-2.4, 1.24, 24.82], [-3.33, 4.73, 25.17], [-1.29, 2.85, 25.16], [-1.35, 0.31, 26.43], [-3.43, 2.16, 26.43], [-2.3, 3.76, 26.76], [-9.56, 1.32, 27.58], [-1.09, 2.96, 27.89], [-3.5, 4.53, 28.01], [-8.31, 2.29, 6.62], [-6.05, 0.28, 6.62], [-4.71, 3.84, 7.23], [-7.18, 1.28, 7.71], [-8.17, 4.84, 8.24], [-6.06, 2.83, 8.24], [-6.14, 0.29, 9.39], [-8.22, 2.27, 9.39], [-7.11, 3.83, 9.85], [-4.77, 1.28, 10.61], [-5.86, 3.02, 11.01], [-8.35, 4.64, 11.01], [-8.42, 2.07, 12.28], [-5.93, 0.48, 12.28], [-4.71, 3.83, 12.64], [-7.17, 1.28, 13.46], [-8.13, 4.78, 13.87], [-6.08, 2.88, 13.87], [-6.15, 0.33, 15.07], [-8.2, 2.23, 15.07], [-7.11, 3.83, 15.48], [-4.77, 1.28, 16.3], [-5.86, 3.04, 16.66], [-8.35, 4.62, 16.66], [-8.42, 2.07, 17.96], [-5.93, 0.48, 17.96], [-4.71, 3.83, 18.31], [-7.17, 1.28, 19.14], [-8.13, 4.78, 19.55], [-6.08, 2.88, 19.55], [-6.15, 0.33, 20.74], [-8.2, 2.23, 20.74], [-7.11, 3.83, 21.15], [-4.77, 1.28, 21.98], [-5.86, 3.04, 22.33], [-8.35, 4.62, 22.33], [-8.4, 2.09, 23.65], [-5.91, 0.49, 23.65], [-4.69, 3.82, 23.96], [-7.14, 1.31, 24.82], [-8.11, 4.82, 25.21], [-6.08, 2.94, 25.23], [-6.12, 0.43, 26.51], [-8.15, 2.22, 26.46], [-7.08, 3.88, 26.79], [-4.76, 1.3, 27.86], [-5.88, 3.26, 28.1], [-8.43, 4.52, 27.94], [-9.25, 1.96, 49.2], [-9.19, 3.76, 49.39], [-1.18, 4.33, 48.67], [-1.25, 1.13, 48.57], [-1.19, 3.7, 46.82], [-1.24, 1.81, 46.75], [-9.26, 1.2, 45.95], [-9.19, 4.33, 45.92], [-9.25, 1.8, 44.09], [-9.19, 3.77, 44.05], [-1.18, 4.35, 43.2], [-1.26, 1.14, 43.17], [-1.19, 3.69, 41.43], [-1.24, 1.79, 41.4], [-9.26, 1.21, 40.55], [-9.19, 4.35, 40.52], [-9.25, 1.8, 38.69], [-9.19, 3.77, 38.65], [-1.18, 4.35, 37.8], [-1.26, 1.14, 37.77], [-1.19, 3.69, 36.04], [-1.24, 1.79, 36.01], [-9.26, 1.21, 35.16], [-9.19, 4.35, 35.12], [-9.25, 1.79, 33.26], [-9.19, 3.77, 33.25], [-1.17, 4.38, 32.4], [-1.26, 1.17, 32.35], [-1.19, 3.75, 30.6], [-1.3, 1.85, 30.52], [-9.29, 1.23, 29.73], [-9.14, 4.4, 29.8], [-2.85, 1.96, 49.2], [-2.79, 3.76, 49.39], [-4.38, 4.33, 48.67], [-4.45, 1.13, 48.57], [-4.39, 3.7, 46.82], [-4.45, 1.81, 46.75], [-2.85, 1.2, 45.95], [-2.78, 4.33, 45.92], [-2.85, 1.8, 44.09], [-2.79, 3.77, 44.05], [-4.38, 4.35, 43.2], [-4.46, 1.14, 43.17], [-4.39, 3.69, 41.43], [-4.45, 1.79, 41.4], [-2.85, 1.21, 40.55], [-2.78, 4.35, 40.52], [-2.85, 1.8, 38.69], [-2.79, 3.77, 38.65], [-4.38, 4.35, 37.8], [-4.46, 1.14, 37.77], [-4.39, 3.69, 36.04], [-4.45, 1.79, 36.01], [-2.85, 1.21, 35.16], [-2.78, 4.35, 35.12], [-2.83, 1.8, 33.3], [-2.77, 3.77, 33.27], [-4.39, 4.34, 32.48], [-4.47, 1.12, 32.46], [-4.38, 3.66, 30.73], [-4.44, 1.77, 30.71], [-2.94, 1.28, 29.79], [-2.84, 4.49, 29.87], [-6.05, 1.96, 49.2], [-5.99, 3.76, 49.39], [-7.59, 4.33, 48.67], [-7.65, 1.13, 48.57], [-7.59, 3.7, 46.82], [-7.65, 1.81, 46.75], [-6.05, 1.2, 45.95], [-5.99, 4.33, 45.92], [-6.05, 1.8, 44.09], [-5.99, 3.77, 44.05], [-7.58, 4.35, 43.2], [-7.66, 1.14, 43.17], [-7.59, 3.69, 41.43], [-7.65, 1.79, 41.4], [-6.05, 1.21, 40.55], [-5.99, 4.35, 40.52], [-6.05, 1.8, 38.69], [-5.99, 3.77, 38.65], [-7.58, 4.35, 37.8], [-7.66, 1.14, 37.77], [-7.59, 3.69, 36.04], [-7.65, 1.79, 36.01], [-6.05, 1.21, 35.16], [-5.99, 4.35, 35.12], [-6.08, 1.78, 33.3], [-6.0, 3.75, 33.28], [-7.58, 4.33, 32.42], [-7.65, 1.12, 32.34], [-7.58, 3.63, 30.64], [-7.62, 1.73, 30.51], [-5.96, 1.08, 29.72], [-5.95, 4.27, 29.83]], "largest_force_eV_per_A": 0.067}, "run_times": ["structure search with the learned potential PET-MAD and D3 (192 atoms): 321 s on 16 vCPUs (AMD EPYC).", "r²SCAN+rVV10 potentials and edges of a bulk crystal in our DFT code, 2 runs (8 to 12 atoms): 5 s each on 16 vCPUs (AMD EPYC).", "HSE06 band edges of a bulk crystal in our DFT code, 2 runs (8 to 12 atoms): 7 to 11 s each on 16 vCPUs (AMD EPYC).", "r²SCAN+rVV10 relaxation of a slab in our DFT code, 3 runs (96 to 192 atoms): 76 to 614 s each on 16 vCPUs (Intel Xeon).", "r²SCAN+rVV10 single point of a slab in our DFT code, 3 runs (96 to 192 atoms): 35 to 154 s each on 16 vCPUs (AMD EPYC, Intel Xeon)."]}